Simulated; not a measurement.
{"title": "On bare Cu₂O(111), CCl₄ hands one Cl to one Cu atom, while the rest of it bonds to an O atom", "sort": "barrier of a ligand's transfer to an oxide", "series": [{"series": "On oxides, CCl₄ hands one Cl to a metal atom, while the rest of it bonds to an O atom", "what_changes": "the surface", "here": "bare Cu₂O(111)"}, {"series": "On bare Cu₂O(111), a reagent hands one Cl to one Cu atom, while the rest of it bonds to an O atom", "what_changes": "the reagent", "here": "CCl₄"}, {"series": "On bare Cu₂O(111), a compound of C hands one Cl to one Cu atom, while the rest of it bonds to an O atom", "what_changes": "the ligands that stay", "here": "CCl₄"}], "method": "The structures were to be converged with r²SCAN+rVV10 on a slab, in the DFT code, after any search for them with a learned potential.", "no_result": "The search with the potential found no path. Nor did the potential find a product that holds together.", "run_times": ["search for a molecule's low forms with the learned potential OrbMol-v2 (5 atoms): 11 s on 8 vCPUs (Intel Xeon).", "search for the step's paths with the learned potential PET-MAD and D3(BJ) (101 atoms): 10,324 s on 16 vCPUs (AMD EPYC).", "search for the lowest product with the learned potential PET-MAD and D3(BJ) (101 atoms): 552 s on 16 vCPUs (AMD EPYC).", "r²SCAN+rVV10 relaxation, with the learned potential PET-MAD choosing the steps (96 atoms): 48 s on 16 vCPUs (Intel Xeon).", "r²SCAN+rVV10 single point, with a search for lower electronic states (96 atoms): 73 s on 16 vCPUs (AMD EPYC).", "r²SCAN+rVV10 relaxation of a molecule in the DFT code, with the learned potential PET-MAD choosing the steps (5 atoms): 22 s on 8 vCPUs (AMD EPYC).", "r²SCAN+rVV10 single point of a molecule in the DFT code, with a search for lower electronic states (5 atoms): 18 s on 8 vCPUs (AMD EPYC)."]}